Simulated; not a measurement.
{"formula": "MnB12H12", "space_group": "C2/m", "property": "altermagnetism and spin splitting", "method": {"name": "r²SCAN+rVV10", "program": "dft", "known_error": "Its classing of a given order agreed with a second analysis for all 137 antiferromagnets in our tests, so it is as sure as the calculated order and structure."}, "notes": ["The remaining notes are on the crystal's structure and ground state.", "Without a U, the gap in r²SCAN+rVV10 of a compound with moments on an open d shell can be several times too narrow.", "r²SCAN+rVV10 can choose the wrong magnetic order, or give one to a crystal that really has none."], "structure": {"cell": {"a": 10.737, "b": 7.074, "c": 11.486, "beta": 101.72}, "sites": [["Mn", "4i", 0.2376, 0, 0.1873], ["B", "4i", 0.0485, 0, 0.7974], ["B", "4i", 0.191, 0, 0.9088], ["B", "4i", 0.1955, 0, 0.6152], ["B", "4i", 0.3396, 0, 0.728], ["B", "8j", 0.0765, 0.1253, 0.6717], ["B", "8j", 0.147, 0.2006, 0.8191], ["B", "8j", 0.1905, 0.375, 0.1462], ["B", "8j", 0.2385, 0.1992, 0.7069], ["H", "4i", 0.0505, 0, 0.1682], ["H", "4i", 0.1816, 0, 0.0116], ["H", "4i", 0.1996, 0, 0.5128], ["H", "4i", 0.4411, 0, 0.7026], ["H", "8j", 0.0034, 0.2164, 0.3898], ["H", "8j", 0.1097, 0.2869, 0.0819], ["H", "8j", 0.1126, 0.3436, 0.8614], ["H", "8j", 0.228, 0.1566, 0.3356]], "relaxed_in": "r²SCAN+rVV10", "starting_structure": "a guess, made by putting other elements into another crystal's structure, and relaxing or resizing it with learned potentials"}, "values": {"is_altermagnet": false, "largest_spin_moment_within_a_sphere_μB": 3.93}, "ground_state": {"method": "r²SCAN+rVV10", "program": "dft", "energy_above_hull_meV_per_atom": 0, "magnetic_order": "antiferromagnetic"}, "notes_on_the_results": {"notes": ["In the calculated order, spins are opposed in half of the Mn–Mn pairs at 5.62 Å and in none at 5.97 Å. The real crystal's pattern can be another.", "It isn't an altermagnet, since a translation takes one spin's atoms to the other's, which makes the two spins' bands the same at every k-point. None of the orders that were searched is one.", "The remaining notes are on the crystal's structure and ground state.", "The crystal's relaxation began in space group C2 with 50 atoms in the primitive cell, and ended within 0.03 Å of the higher symmetry of space group C2/m."]}}